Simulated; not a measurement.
{"title": "Cl dissolved in RuO₂, between its sites and at its vacancies", "series": ["Cl in conducting borides, oxides and phosphides, at vacancies", "Cl in conducting borides, oxides and phosphides, between the sites", "Light impurities in RuO₂, at O vacancies", "Light impurities in RuO₂, at Ru vacancies", "Light impurities in RuO₂, between the sites"], "method": "Plane-wave PAW DFT in VASP 6.6.1, in a neutral periodic cell of the ideal crystal, of fixed size, with no spin–orbit coupling. The supercells have no spin, though PBEsol tested the guest's main structures for a moment. The learned potentials PET-MAD-S 1.6 and PET-OMat-S 1.0 proposed structures and shaped the optimiser's steps, and give none of the values. r²SCAN relaxed them with quicker settings: a coarse 2×2×2 k-mesh, a smearing of 0.2 eV, a cutoff of 400 eV, and softer PAW datasets, some with fewer semicore shells. Those also gave the guest's force constants, by central differences with the host held still. Its final energies are single points at 500 eV, with the recommended or harder datasets, on a 5×5×5 mesh in the coarse mesh's density (Harris's energy), extrapolated from a smearing of 0.1 eV to none. For those each structure was given any symmetry that it had within 0.1 Å, and stretched to those datasets' lattice, which was relaxed at 800 eV. r²SCAN+rVV10, PBEsol and RPBE gave single points at those structures on the coarse mesh, stretched to each one's own lattice (for r²SCAN+rVV10 only to first order, by the pressure), and take r²SCAN's correction for the mesh and its force constants. Each relaxed its own gases and elements.", "search": "Each potential relaxed the guest from starts all over the crystal and within 2.8 Å of each vacancy, and shook the lowest forms. Forms with a neighbour of another element in the vacancy, and the guest at that neighbour's site, were also sought. r²SCAN screened the unlike low ones by single points, and relaxed the likeliest. A lower form can be missed, and the guest meets no other defect or guest. Twenty random cases were searched again, harder and from another seed but with the same potentials. They gave no lower interstitial, and one trap that was 0.04 eV lower. ", "definitions": "A solution energy is that of putting one guest atom in the crystal, in the lowest form found, and is positive where that costs energy. It's static unless it has the zero-point energies, of the guest and the gas alone. At a vacancy the guest may take the empty site or lie beside it, and the removed atom joins its own pure element (O₂ gas; hexagonal close-packed Ru), so those energies are lower in a crystal that is poor in that element, and the sites are not for one equilibrium. A binding energy is that gained when an interstitial guest meets a vacancy that is already there. A solubility is the guests per host atom in equilibrium with 1 bar of each named gas, for an ideal gas and guests that don't meet. Above about −2 it only says how far the guest's activity must fall for the solution to be dilute, and any compound that the guest forms with the host would cap it. Values at a temperature count the guest's own harmonic vibrations and its equivalent places, but not the host's vibrations, expansion, melting or changes of phase, which can be worth a decade or two. A relaxation volume is the defect's swelling of the crystal at a fixed shape: the rise in the cell's pressure times its volume, over the bulk modulus for an even scaling of the perfect crystal. A free crystal's can differ much where the crystal is anisotropic or its atoms shift under pressure, and a small one even in sign. The strain energy is roughly what the even swelling would release, and hasn't been taken off.", "known_errors": "We found no sound measurement for this sort of guest and host, so these values are unchecked. In tests, a still finer mesh moved solution and binding energies by up to 0.07 eV (6%) in eight cases, harder datasets at 600 eV by up to 0.04 eV (1%) in six, and a self-consistent density moved five solution energies by up to 0.03 eV (1%). Seventeen metals' vacancies were within 3% of a second program's. The fine mesh's own correction can be 0.6 eV (20 to 60%), so the other methods, which borrow it, aren't wholly independent. The cell's size wasn't tested. Relaxation volumes come from the coarse mesh, and were up to 12% off for five interstitials, and probably about 20% for copper's vacancy, though one doubtful test gave 50%.", "doubts": ["In tests with spin in another program, r²SCAN gave this crystal moments, alone or around a vacancy, which are probably an error of that functional. These runs leave them out."], "host": {"name": "RuO₂", "structure": "rutile", "space_group": "P4_2/mnm (136)", "r²SCAN lattice constants, Å": [4.482, 4.482, 3.11], "r²SCAN bulk modulus, under a uniform stretch with no relaxation, GPa": 290, "supercell": "144 sites, about 13 Å or more from their images", "formation energy, eV per atom": {"r²SCAN": -1.17, "r²SCAN+rVV10": -1.22, "PBEsol": -1.11, "RPBE": -0.84}, "r²SCAN mean Bader charges, e": {"Ru": 1.82, "O": -0.91}}, "forms": {"as an interstitial": {"solution energy, eV": {"from Cl₂ gas": {"static": {"r²SCAN": 5.16, "r²SCAN+rVV10": 5.01, "PBEsol": 4.97, "RPBE": 5.3}, "with zero-point energies": {"r²SCAN": 5.21, "r²SCAN+rVV10": 5.06, "PBEsol": 5.02, "RPBE": 5.35}}, "from HCl, leaving H₂": {"static": {"r²SCAN": 6.14, "r²SCAN+rVV10": 5.98, "PBEsol": 5.91, "RPBE": 6.21}, "with zero-point energies": {"r²SCAN": 6.15, "r²SCAN+rVV10": 6.0, "PBEsol": 5.93, "RPBE": 6.22}}}, "agreement": "r²SCAN, r²SCAN+rVV10, PBEsol and RPBE put the static solution energy from Cl₂ gas from 4.97 to 5.30 eV, a spread of 6% of r²SCAN's value.", "log₁₀ of the solubility in this form": {"under Cl₂": {"100 °C": {"r²SCAN": -75.0, "r²SCAN+rVV10": -72.9, "PBEsol": -72.4, "RPBE": -76.8}, "400 °C": {"r²SCAN": -43.6, "r²SCAN+rVV10": -42.5, "PBEsol": -42.2, "RPBE": -44.7}, "800 °C": {"r²SCAN": -29.1, "r²SCAN+rVV10": -28.4, "PBEsol": -28.2, "RPBE": -29.7}}, "under HCl and H₂": {"100 °C": {"r²SCAN": -88.3, "r²SCAN+rVV10": -86.1, "PBEsol": -85.2, "RPBE": -89.2}, "400 °C": {"r²SCAN": -51.2, "r²SCAN+rVV10": -50.0, "PBEsol": -49.5, "RPBE": -51.7}, "800 °C": {"r²SCAN": -34.0, "r²SCAN+rVV10": -33.2, "PBEsol": -32.9, "RPBE": -34.3}}}, "r²SCAN's lowest form": {"form": "The guest is on a site of O, 0.0 Å from its centre. Site with no atom of its own within 0.7 Å: O (2.5 Å from the guest). An atom of O (2.7 Å from the guest) lies off the sites, or shares one. An atom of O (2.7 Å from the guest) lies off the sites, or shares one.", "guest's nearest atoms' distances, Å": {"Ru": [2.2, 2.24, 2.24], "O": [2.71, 2.71, 2.81, 2.81, 2.85, 2.85, 2.86, 2.86]}, "guest's Bader charge, e": -0.39, "guest's Bader volume, Å³": 15.7, "quanta of the guest's vibrations, meV": [21, 49, 61], "relaxation volume, Å³": 16.8, "strain energy of the fixed cell, eV": 0.17, "atoms around the guest (x y z from it, Å)": "Ru -1.56 1.56 0.00; Ru 0.96 -0.88 -1.82; Ru 0.88 -0.96 1.82; O 1.47 -2.24 0.45; O 2.24 -1.47 -0.45; O -0.43 -2.28 -1.59; O 2.28 0.43 1.59; O 2.26 0.56 -1.64; O -0.56 -2.26 1.64; O -2.32 0.57 -1.57; O -0.57 2.32 1.57; O -0.58 2.32 -1.57; O -2.32 0.58 1.57; O -0.04 0.06 3.21; O -0.06 0.04 -3.21; O -2.72 -1.73 0.00; O 1.73 2.72 0.00; Ru -1.36 -3.12 0.01; Ru 3.12 1.36 -0.01"}}, "at the O vacancy": {"lone vacancy's formation energy, eV": {"r²SCAN": 3.98, "r²SCAN+rVV10": 4.15, "PBEsol": 3.93, "RPBE": 3.19}, "solution energy, with the making of the vacancy, eV": {"from Cl₂ gas": {"static": {"r²SCAN": 2.73, "r²SCAN+rVV10": 2.7, "PBEsol": 2.74, "RPBE": 2.65}, "with zero-point energies": {"r²SCAN": 2.78, "r²SCAN+rVV10": 2.75, "PBEsol": 2.79, "RPBE": 2.7}}, "from HCl, leaving H₂": {"static": {"r²SCAN": 3.71, "r²SCAN+rVV10": 3.67, "PBEsol": 3.68, "RPBE": 3.56}, "with zero-point energies": {"r²SCAN": 3.73, "r²SCAN+rVV10": 3.69, "PBEsol": 3.7, "RPBE": 3.58}}}, "binding energy, eV": {"static": {"r²SCAN": 6.41, "r²SCAN+rVV10": 6.47, "PBEsol": 6.16, "RPBE": 5.83}, "with zero-point energies": {"r²SCAN": 6.4, "r²SCAN+rVV10": 6.46, "PBEsol": 6.16, "RPBE": 5.83}}, "agreement": "r²SCAN, r²SCAN+rVV10, PBEsol and RPBE put the static binding energy from 5.83 to 6.47 eV, a spread of 10% of r²SCAN's value.", "log₁₀ of the vacancies per host atom that would trap half of the guests": {"100 °C": {"r²SCAN": -86.4, "r²SCAN+rVV10": -87.2, "PBEsol": -83.1, "RPBE": -78.6}, "400 °C": {"r²SCAN": -47.8, "r²SCAN+rVV10": -48.3, "PBEsol": -46.0, "RPBE": -43.5}, "800 °C": {"r²SCAN": -29.9, "r²SCAN+rVV10": -30.2, "PBEsol": -28.8, "RPBE": -27.2}}, "in r²SCAN": {"form": "The guest is on a site of O, 0.07 Å from its centre.", "guest's nearest atoms' distances, Å": {"Ru": [2.17, 2.18, 2.18], "O": [2.57, 2.82, 2.82, 2.82, 2.82]}, "guest's Bader charge, e": -0.36, "guest's Bader volume, Å³": 15.4, "quanta of the guest's vibrations, meV": [19, 54, 65], "relaxation volume, Å³": 10.0, "strain energy of the fixed cell, eV": 0.06, "atoms around the guest (x y z from it, Å)": "Ru -1.54 -1.54 0.00; Ru 0.99 0.99 1.68; Ru 0.99 0.99 -1.68; O 1.82 1.82 0.00; O -2.28 -0.53 1.57; O -0.53 -2.28 1.57; O -2.28 -0.53 -1.57; O -0.53 -2.28 -1.57; O -0.42 2.33 1.58; O 2.33 -0.42 1.58; O -0.42 2.33 -1.58; O 2.33 -0.42 -1.58; O 0.05 0.05 3.15; O 0.05 0.05 -3.15; O -2.67 1.78 0.00; O 1.78 -2.67 0.00; Ru -1.31 3.17 0.00; Ru 3.17 -1.31 0.00"}}, "at the Ru vacancy": {"lone vacancy's formation energy, eV": {"r²SCAN": 3.8, "r²SCAN+rVV10": 3.97, "PBEsol": 3.07, "RPBE": 2.35}, "solution energy, with the making of the vacancy, eV": {"from Cl₂ gas": {"static": {"r²SCAN": 5.74, "r²SCAN+rVV10": 5.61, "PBEsol": 4.81, "RPBE": 5.11}, "with zero-point energies": {"r²SCAN": 5.78, "r²SCAN+rVV10": 5.65, "PBEsol": 4.85, "RPBE": 5.15}}, "from HCl, leaving H₂": {"static": {"r²SCAN": 6.71, "r²SCAN+rVV10": 6.57, "PBEsol": 5.75, "RPBE": 6.02}, "with zero-point energies": {"r²SCAN": 6.72, "r²SCAN+rVV10": 6.58, "PBEsol": 5.75, "RPBE": 6.03}}}, "binding energy, eV": {"static": {"r²SCAN": 3.23, "r²SCAN+rVV10": 3.38, "PBEsol": 3.23, "RPBE": 2.53}, "with zero-point energies": {"r²SCAN": 3.24, "r²SCAN+rVV10": 3.39, "PBEsol": 3.24, "RPBE": 2.54}}, "agreement": "r²SCAN, r²SCAN+rVV10, PBEsol and RPBE put the static binding energy from 2.53 to 3.38 eV, a spread of 26% of r²SCAN's value.", "log₁₀ of the vacancies per host atom that would trap half of the guests": {"100 °C": {"r²SCAN": -43.9, "r²SCAN+rVV10": -45.9, "PBEsol": -44.0, "RPBE": -34.5}, "400 °C": {"r²SCAN": -24.5, "r²SCAN+rVV10": -25.6, "PBEsol": -24.5, "RPBE": -19.2}, "800 °C": {"r²SCAN": -15.4, "r²SCAN+rVV10": -16.2, "PBEsol": -15.5, "RPBE": -12.2}}, "in r²SCAN": {"form": "The guest is on a site of Ru, 0.27 Å from its centre.", "guest's nearest atoms' distances, Å": {"O": [1.7]}, "guest's Bader charge, e": 0.54, "guest's Bader volume, Å³": 14.2, "quanta of the guest's vibrations, meV": [31, 31, 51], "relaxation volume, Å³": 7.0, "strain energy of the fixed cell, eV": 0.03, "atoms around the guest (x y z from it, Å)": "O 1.20 1.20 0.00; O -1.58 -1.58 0.00; O -1.17 0.77 1.92; O 0.77 -1.17 1.92; O -1.17 0.77 -1.92; O 0.77 -1.17 -1.92; Ru -0.19 -0.19 3.17; Ru -0.19 -0.19 -3.17; O -1.55 2.88 0.00; O 2.88 -1.55 0.00; Ru 2.06 2.06 1.59; Ru 2.06 2.06 -1.59; O -3.28 1.16 0.00; O 1.16 -3.28 0.00"}}}, "run_times": ["a perfect crystal, relaxed in r²SCAN in VASP, 3 runs (2 to 6 atoms): 171 to 613 s each on 32 vCPUs (AMD EPYC).", "a perfect crystal, relaxed in PBEsol in VASP, 2 runs (2 to 6 atoms): 61 to 317 s each on 32 vCPUs (AMD EPYC).", "a perfect crystal, relaxed in RPBE in VASP, 2 runs (2 to 6 atoms): 104 to 444 s each on 32 vCPUs (AMD EPYC).", "a perfect crystal, relaxed in r²SCAN+rVV10 in VASP, 2 runs (2 to 6 atoms): 169 to 562 s each on 32 vCPUs (AMD EPYC, Intel Xeon).", "a reference gas, relaxed in r²SCAN in VASP, with its vibrations, 4 runs (2 atoms): 197 to 478 s each on 16 vCPUs (AMD EPYC).", "a reference gas, relaxed in PBEsol in VASP, with its vibrations, 4 runs (2 atoms): 118 to 297 s each on 16 vCPUs (AMD EPYC).", "a reference gas, relaxed in RPBE in VASP, with its vibrations, 4 runs (2 atoms): 90 to 297 s each on 16 vCPUs (AMD EPYC).", "a reference gas, relaxed in r²SCAN+rVV10 in VASP, with its vibrations, 4 runs (2 atoms): 550 to 1,077 s each on 16 vCPUs (AMD EPYC).", "single points in r²SCAN and r²SCAN+rVV10 in VASP, with Bader charges by critic2, and r²SCAN's levels on the fine mesh, 12 runs (143 to 145 atoms): 6,927 to 25,800 s each on 32 vCPUs (AMD EPYC, Intel Xeon).", "a PBEsol single point in VASP, on the coarse mesh, 12 runs (143 to 145 atoms): 1,051 to 2,217 s each on 16 vCPUs (AMD EPYC, Intel Xeon).", "a RPBE single point in VASP, on the coarse mesh, 12 runs (143 to 145 atoms): 1,467 to 2,577 s each on 16 vCPUs (AMD EPYC, Intel Xeon).", "a search for forms and paths with the learned potential PET-MAD-S 1.6, which only proposes structures (145 atoms): 4,913 s on 8 vCPUs (AMD EPYC).", "a search for forms and paths with the learned potential PET-OMat-S 1.0, which only proposes structures (145 atoms): 3,137 s on 8 vCPUs (AMD EPYC).", "the choice of the next runs, with any further paths from the learned potential PET-MAD-S 1.6, 7 runs: 2 to 949 s each on 4 vCPUs (AMD EPYC).", "a r²SCAN single point in VASP, to screen a proposed structure, 91 runs (143 to 145 atoms): 680 to 3,202 s each on 16 vCPUs (AMD EPYC, Intel Xeon).", "a r²SCAN relaxation in VASP, with the guest's force constants, 5 runs (144 to 145 atoms): 2,462 to 5,787 s each on 32 vCPUs (AMD EPYC, Intel Xeon).", "a r²SCAN search for a saddle in VASP, with the guest's force constants and a descent to its ends, 12 runs (145 atoms): 5,293 to 14,185 s each on 32 vCPUs (AMD EPYC).", "PBEsol single points in VASP, with and without spin, 4 runs (144 to 145 atoms): 2,549 to 3,526 s each on 16 vCPUs (AMD EPYC).", "a search for single sites' forms with the learned potential PET-MAD-S 1.6, which only proposes structures, 2 runs (143 atoms): 692 to 850 s each on 4 vCPUs (AMD EPYC).", "a search for single sites' forms with the learned potential PET-OMat-S 1.0, which only proposes structures, 2 runs (143 atoms): 473 to 634 s each on 4 vCPUs (AMD EPYC).", "a r²SCAN relaxation in VASP, 2 runs (143 atoms): 1,890 to 4,060 s each on 32 vCPUs (AMD EPYC).", "a search for the guest's forms at a vacancy with the learned potential PET-MAD-S 1.6, which only proposes structures, 4 runs (144 atoms): 334 to 522 s each on 8 vCPUs (AMD EPYC).", "a search for the guest's forms at a vacancy with the learned potential PET-OMat-S 1.0, which only proposes structures, 2 runs (144 atoms): 220 to 283 s each on 8 vCPUs (AMD EPYC)."]}